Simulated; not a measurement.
{"reaction": "RuO4 + SiH3NHSiH3 → RuO3(N(SiH3)2)(OH)", "site": "SiH3NHSiH3 stands for an imide bridge. The surface is silicon nitride.", "what": "Addition across Ru=O. It breaks H–N, and makes Ru–N and H–O.", "about": "In area-selective deposition, unwanted growth often starts at a few sites or flaws of the surface that should stay bare. This is one first reaction at such a site, of a precursor, a fragment of one, an inhibitor, a co-reactant or a by-product. The second reactant is a small molecule that stands for one site of a surface, and its other groups only cap the bonds that would go on into the solid. It's free in the gas, so it lacks the solid's stiffness, crowding and neighbouring sites, and a cap that bends round and binds can set a value or a trend. Each molecule is taken as a monomer, though some dimerise, as many of Al's do. The entropies and rates are those of two free molecules, so they don't give a chance of sticking to a surface. The reaction was listed by rule, so the same pair may react faster in another way, and its molecules may never have been made. A complex may be held by a cap, and needn't be the lowest. Formulas show which atoms were joined at the start, and no multiple bonds.", "method": {"program": "PySCF 2.15.1, in Gaussian basis sets with density fitting. Elements beyond Kr have scalar-relativistic core potentials, and lighter ones no relativity.", "search": "The learned potential OrbMol-v2 searched each molecule's shapes, conformers and spins. It sought the path from random guesses with the bonds half made, and by drawing the free molecules together, and followed each saddle down on both sides. Isomers of one complex are taken to interconvert freely.", "structures": "The lowest few forms of each molecule and the lowest path's saddles were relaxed in ωB97X-D3(BJ), in def2-TZVP with def2-SVP on C and H. So were that path's intermediates, and the reactants' complex and the deepest one where the potential binds them by over 34 kJ/mol, in one whole spin. That functional also gave the harmonic vibrations (by finite differences), the dipoles, the Mayer bond orders and the Hirshfeld charges, whose free atoms are spherical, spin-restricted Hartree–Fock ones. A structure that is marked as repeated is ωB97X-V's instead, as are its vibrations.", "energies": "Single points on those structures in def2-TZVPD, with no counterpoise correction. ωB97M-V is the main method, and each molecule has the spin that is lowest in it. Open shells are unrestricted, and so is a singlet saddle, pair's complex or molecule with a partly filled d shell, where ωB97X-D3(BJ) finds that lower. Those states were tested for stability only in that functional, from which the others start. The d⁰ molecules of Cr, Ru and Os were tested too, unless a doubt says otherwise, but are taken as open shells only where all four functionals prefer that by 8 kJ/mol or more, since exact exchange favours it. Other singlet molecules are restricted and untested. r²SCAN has no exact exchange, and usually puts barriers too low. Spin–orbit coupling is left out, but for the levels of free O, OH and halogen atoms, which are from separate first-order PBE0 runs in our DFT code.", "CCSD(T)": "On restricted Hartree–Fock orbitals with a frozen core, in def2-TZVPP, plus MP2's change on going to def2-QZVPP. It isn't extrapolated to a complete basis. Transition metals' outer s and p shells, and the d shells of Ga to Br and In to I, are correlated in these valence bases with no counterpoise correction, which overbinds their saddles and complexes (by up to 26 kJ/mol, or 39%, in a few tests in MP2).", "thermal_terms": "Ideal gases at 1 bar, of rigid rotors with unscaled harmonic vibrations, each in one conformer. The entropy of modes under about 100 cm⁻¹ is damped by Grimme's formula. All the methods share these terms.", "rates": "Transition-state theory from the free reactants over each saddle, with Eckart's tunnelling. That is in series with their meeting, as hard spheres 5 Å across, and with the products' parting, by detailed balance with such a meeting (or for a single product, with its falling apart at kT/h). They're forward rates, in the limit of high pressure, with any complex in a steady state. An error of 10 kJ/mol changes one eightfold at 300 °C. The shared entropies' error can be tenfold too, and isn't in the spread."}, "known_errors": ["Against measurements on small molecules, ωB97M-V missed three of our five marks. Its reaction enthalpies are off by 7 kJ/mol on average (8%) in 27 cases with no transition metal, which passed, and by 20 (24%) in 14 with one, which missed. Its 16 rates of abstraction are off threefold on average, which passed. Its 12 other rates are off twentyfold, and their changes between like cases by 106%, which missed. The worst are its only two of transition metals: Ti(NMe2)4 with NH3 is ten million times too slow, for no known reason, and Fe(CO)4 with H2, which changes spin, 20,000 times too fast. Its 20 activation energies are off by 7 kJ/mol (42%), which missed. In that order CCSD(T), which lacks that Ti case, is off by 6%, 16%, elevenfold, eightfold and 21%. Four more cases have no calculated rate. Nearly all the rates are of silanes and germanes, and none is of Mo, W, Ru, Rh or Ir, nor of an exchange between centres, a silylation, an addition to an oxo or a transfer of O.", "In 47 random cases with a rate, most of them small, a separate search from other random starts gave one over ten times higher in 1 (2%), by 300,000 times, and over ten times lower in 2.", "DFT refines only the potential's lowest saddle for a stage, unless that fails. ", "No site's model was checked against a measurement on a surface. So a small difference between two sites may be chance."], "molecules": {"RuO4": {"spin": "singlet", "charges_e": ["Ru +1.07"], "dipole_D": 0.0, "symmetry_number": 12}, "SiH3NHSiH3": {"spin": "singlet", "reacting_bonds": ["H–N 1.01 Å, order 0.91"], "dipole_D": 0.92, "symmetry_number": 2}, "RuO3(N(SiH3)2)(OH)": {"repeated": "So it was repeated in ωB97X-V, which gave any structure and vibrations here. ", "spin": "singlet", "reacting_bonds": ["Ru–N 1.94 Å, order 0.91", "H–O 0.97 Å, order 0.95"], "charges_e": ["Ru +1.01"], "dipole_D": 1.85, "symmetry_number": 1}}, "the_parted_bond_in_the_product": "H–N 4.03 Å, order 0.00", "reaction_enthalpy_at_298_K_kJ_mol": {"ωB97M-V": 111.2, "PW6B95-D3(BJ)": 97.5, "PBE0-D3(BJ)": 100.3, "r²SCAN-D4": 89.7, "range": "21.5 kJ/mol, 22% of their mean size", "signs": "agree"}, "of_which_zero_point_kJ_mol": 5.0, "reaction_entropy_at_298_K_J_mol_K": -160.4, "ωB97M-V_reaction_free_energy_at_1_bar_kJ_mol": {"100 °C": 171.0, "200 °C": 186.7, "300 °C": 201.9, "400 °C": 216.9}, "paths": [{"whole_spin": "singlet", "tries": 128, "path": "The lowest found. A lower one may exist.", "stages": [{"saddle_between": "the reactants' complex and the product, by descents on the potential, whose saddle is like this one", "imaginary_mode_cm-1": "1501i", "enthalpy_over_the_free_reactants_at_298_K_kJ_mol": {"ωB97M-V": 135.2, "PW6B95-D3(BJ)": 125.4, "PBE0-D3(BJ)": 118.8, "r²SCAN-D4": 104.6, "CCSD(T)": 110.5, "range": "30.6 kJ/mol, 26% of their mean size", "signs": "agree"}, "of_which_zero_point_kJ_mol": -8.4, "entropy_at_298_K_J_mol_K": -169.5, "parting": ["H–N 1.34 Å, order 0.36"], "forming": ["Ru–N 2.24 Å, order 0.57", "H–O 1.16 Å, order 0.58"], "charge_on_the_first_reactants_atoms_e": 0.06, "spin_on_them": -0.16, "structure_Å": "Ru 0.00 0.00 0.00; O 0.06 0.73 1.52; O -1.00 0.96 -0.91; O 1.78 0.19 -0.17; O -0.62 -1.52 0.26; Si 0.29 0.15 -3.35; H -1.15 0.05 -3.67; H 0.67 1.56 -3.08; H 1.07 -0.36 -4.51; N 0.71 -0.82 -1.96; H 1.70 -0.31 -1.21; Si 0.71 -2.56 -2.07; H 1.38 -3.12 -0.87; H -0.67 -3.10 -2.18; H 1.47 -2.94 -3.29"}]}], "rates": {"°C": [100, 200, 300, 400], "log10_rate_constant_cm3_per_molecule_and_s": {"ωB97M-V": [-33.6, -29.5, -26.8, -24.9], "PW6B95-D3(BJ)": [-32.1, -28.4, -25.9, -24.1], "PBE0-D3(BJ)": [-31.3, -27.7, -25.4, -23.6], "r²SCAN-D4": [-29.4, -26.2, -24.1, -22.5], "range": [4.2, 3.3, 2.7, 2.4]}, "ωB97M-V_log10_chance_per_collision": [-24.0, -20.1, -17.4, -15.5], "ωB97M-V_limited_at_300_°C_by": "a saddle", "ωB97M-V_tunnelling_factor_at_the_highest_saddle": [4.1, 2.4, 1.8, 1.5]}, "doubts": ["Some of these results are doubtful; see the notes after them."], "notes_on_the_results": {"doubts": ["In ωB97X-D3(BJ) RuO3(N(SiH3)2)(OH) has a singlet form at least 173 kJ/mol lower, in which a new O–N bond has formed, so it may not last.", "RuO3(N(SiH3)2)(OH) also has an open-shell singlet, whose energy over the closed shell in kJ/mol is -37 in ωB97M-V, -21 in PW6B95-D3(BJ), -21 in PBE0-D3(BJ), +4 in r²SCAN-D4. Exact exchange favours such states, and the functionals don't all clearly prefer it, so every method's values are for the closed shell.", "The singlet saddle mixes spins (⟨S²⟩ is 0.30 in ωB97M-V, for 0), so one determinant describes it poorly, and nothing was projected out.", "On the potential the singlet saddle's descent towards the products stops in a strained form, about 67 kJ/mol over them. The way between the two wasn't sought, so the barrier may be higher."]}, "run_times": ["search over shapes, conformers and spins, with the learned potential OrbMol-v2, 3 runs (5 to 15 atoms): 15 to 74 s each on 4 vCPUs (AMD EPYC, Intel Xeon).", "ωB97X-D3(BJ) relaxations and vibrations, and single points in four functionals, in PySCF, 2 runs (5 atoms): 175 to 1,691 s each on 8 vCPUs (AMD EPYC).", "ωB97X-D3(BJ) relaxations and vibrations, and single points in four functionals, in PySCF (10 atoms): 154 s on 4 vCPUs (Intel Xeon).", "ωB97X-D3(BJ) relaxations and vibrations, and single points in four functionals, in PySCF, 3 runs (15 atoms): 1,518 to 3,093 s each on 16 vCPUs (AMD EPYC, Intel Xeon).", "search for a reaction's path, with the learned potential OrbMol-v2, 2 runs (15 atoms): 255 to 317 s each on 16 vCPUs (AMD EPYC, Intel Xeon).", "ωB97X-D3(BJ) saddle search and vibrations, and single points in four functionals, in PySCF (15 atoms): 2,087 s on 16 vCPUs (Intel Xeon).", "CCSD(T) in a triple-zeta basis, and MP2 in that and a quadruple-zeta one, in PySCF, 2 runs (15 atoms): 119 to 4,381 s each on 32 vCPUs (AMD EPYC, Intel Xeon).", "CCSD(T) in a triple-zeta basis, and MP2 in that and a quadruple-zeta one, in PySCF, 2 runs (5 to 10 atoms): 98 to 329 s each on 8 vCPUs (AMD EPYC).", "ωB97X-V relaxations and vibrations, and single points in four functionals, in PySCF (15 atoms): 1,871 s on 32 vCPUs (AMD EPYC)."]}